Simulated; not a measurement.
{"material": "Fd-3m Lu₂Ti₂O₇(110) on Pmc2₁ ScAlN₂(110) [wurtzite (10-10)]", "family": "junctions of semiconductors and insulators", "design": {"substrate": "ScAlN2", "film": "Lu2Ti2O7", "fit": 1}, "method": "One abrupt interface between two stoichiometric slabs in vacuum, at 0 K, with the film strained to the substrate. Indices are on the axes of each space group's standard setting. Each crystal was relaxed beforehand in r²SCAN+rVV10 in VASP. The learned potential PET-MAD ranked its faces and endings, and with D3 chose the arrangement, and but for magnetic metals and some other magnets set the film's thinning and inner displacements and each slab's far face, which DFT holds as they are. r²SCAN+rVV10 in our DFT code (PAW, 480 eV, dipole correction) relaxed up to 6 Å on each side of the interface, and the same atoms of each slab alone, for up to three pairs of endings. The values are those of the pair with the highest work of separation less the cost of its two cuts, which is the potential's less what the bare slabs gain in DFT. Band edges are those of the unstrained bulk crystals in HSE06, plus any spin–orbit shift from r²SCAN in VASP, lined up by the atoms' potentials in each slab's middle, and followed to the interface along any field there.", "check_against_measurements": {"summary": "The valence offsets were compared with published measurements on 103 pairs, whatever face was measured, and the conduction offsets on 40, many of them derived from measured gaps. They were 0.91 and 0.93 eV off (root mean square). Half of the valence offsets were within 0.38 eV, but 19 missed by over 1 eV, and the worst by 3.9 eV. Sorted afterwards, those with a face that is said to be made neutral by a partly filled plane, or with a warning of a field, did no better than predicting no change, and those with a gap of over 6 eV were about 1.2 eV off. The work and the dipole are unchecked. About a fifth of the library was added after this comparison: most of its magnets, ordered alloys and semimetals, every crystal of over 24 atoms, and those with Pr, Nd or a noble gas.", "properties": {"valence offset": {"bar": "missed, with a mean error in a change of 0.92 eV, against a bar of 0.35 and 1.76 for predicting no change", "least_change_taken_as_resolved": "0.95 eV"}, "conduction offset": {"bar": "missed, with a mean error in a change of 0.70 eV, against a bar of 0.35 and 1.42 for predicting no change", "least_change_taken_as_resolved": "0.95 eV"}}}, "known_limit": "Where our DFT code holds a lanthanide's 4f shell in the core, it uses pslibrary's PAW files with an added f projector. That projector was set by agreement with VASP, so a repeat in VASP isn't wholly independent.", "warnings": ["The 4f electrons of Lu are held in the core, as for a trivalent atom, by pslibrary's PAW files with an added f projector that was set by agreement with VASP.", "ScAlN₂ is a small ordered cell, which stands for a crystal whose mixed atoms are usually disordered. Its gap and band edges may differ from a random one's by a few tenths of an eV.", "Nothing tests how far the two crystals would react in time, or whether this interface could be grown. Other faces, endings or oxygen contents can give very different values."], "caution": "Some of these results are doubtful; see the notes after them.", "substrate": {"formula": "ScAlN2", "space_group": "Pmc2_1", "lattice_lengths_A": [3.322, 5.916, 4.934], "face": "(110)", "cells_in_the_ending": 1, "outer_planes_before_relaxing": "ScAlN₂, ScAlN₂ at 1.0 Å, ScAlN₂ at 3.0 Å", "on_the_relaxed_bare_face": "each element's outermost atom lies at a depth of 0.0 Å for Sc, 0.1 Å for N and 0.5 Å for Al", "hse06_gap_eV": 4.21, "r2scan_rvv10_gap_without_spin_orbit_coupling_eV": 3.37, "spin_orbit_coupling_included": false, "bare_ionisation_energy_eV": 5.17, "bare_electron_affinity_eV": 0.96}, "film": {"formula": "Lu2Ti2O7", "space_group": "Fd-3m", "lattice_lengths_A": [9.937, 9.937, 9.937], "face": "(110)", "cells_in_the_ending": 1, "outer_planes_before_relaxing": "LuTiO₂, O₂ at 0.6 Å, Lu₂Ti₂O₆ at 2.0 Å (the cut goes through a plane of Lu₂Ti₂O₄, and leaves it partly filled, with LuTiO₂)", "on_the_relaxed_bare_face": "each element's outermost atom lies at a depth of 0.0 Å for O, 0.2 Å for Lu and 0.3 Å for Ti", "note": "The lattice lengths are the unstrained crystal's, and the bare levels the strained film's.", "hse06_gap_eV": 4.27, "r2scan_rvv10_gap_without_spin_orbit_coupling_eV": 3.05, "spin_orbit_coupling_included": true, "bare_ionisation_energy_eV": 6.99, "bare_electron_affinity_eV": 2.71}, "fit": "1 cell of Lu₂Ti₂O₇(110) on 2 of ScAlN₂(110), with [1-10] along [1-10], in 66.9 Å² and 244 atoms; the film is strained by −0.7% and −3.5% in the plane and +1.9% along its normal", "values": {"valence_offset_eV": -2.06, "conduction_offset_eV": -1.99, "work_of_separation_J_per_m2": 1.75, "shortest_distance_across_A": 1.85, "interface_dipole_eV": -0.24, "alignment": "staggered (type II), with the lower conduction edge in Lu₂Ti₂O₇ and the higher valence edge in ScAlN₂"}, "standard_errors": {}, "definitions": {"valence_offset_eV": "The film's valence edge less the substrate's.", "conduction_offset_eV": "The film's conduction edge less the substrate's.", "work_of_separation_J_per_m2": "The energy to part the interface into two relaxed slabs, with the film still strained.", "shortest_distance_across_A": "The shortest distance between an atom of the substrate and one of the film.", "interface_dipole_eV": "How far joining raises the film's levels against the substrate's, from where a common vacuum level puts them."}, "search": ["the learned potential PET-MAD, with D3's dispersion, relaxed 32 placings, and has a work of separation of 1.83 J/m² for this one", "ScAlN₂ ends, before relaxing and in one cell of its face, in ScAlN₂, ScAlN₂ at 1.0 Å, ScAlN₂ at 3.0 Å", "Lu₂Ti₂O₇ ends, before relaxing and in one cell of its face, in LuTiO₂, O₂ at 0.6 Å, Lu₂Ti₂O₆ at 2.0 Å (the cut goes through a plane of Lu₂Ti₂O₄, and leaves it partly filled, with LuTiO₂)", "ScAlN₂'s indices are on its ordered cell's axes, and its (110) is the (10-10) face of its parent wurtzite"], "other_endings": [], "bonding": "shortest distance across 1.85 Å (O–Al, the film's atom first); contacts within 1.17 times their covalent radii and 0.7 Å of both atoms' shortest: O–Al 1.5 per nm² at 1.85 Å, Ti–N 1.5 per nm² at 1.87 Å, O–Sc 3.0 per nm² at 2.06–2.72 Å, Lu–N 1.5 per nm² at 2.13 Å", "structure": {"cell_A": [[0.0, 6.784, 0.0], [-9.868, 0.0, 0.0], [0.0, 0.0, 56.0]], "symbols": "N Sc Al N N Al Sc N N Sc Al N N Al Sc N N Sc Al N N Al Sc N N Sc Al N N Al Sc N N Sc Al N N Al Sc N N Sc Al N N Al Sc N N Sc Al N N Al Sc N N Sc Al N N Al Sc N N Sc Al N N Al Sc N N Sc Al N N Al Sc N N Sc Al N N Al Sc N N Sc Al N N Al Sc N N Sc Al N N Al Sc N N Sc Al N N Al Sc N O O Lu Ti O O Lu Lu Ti Ti O O O O O O O O O O Lu Lu Ti Ti O O O O Lu Lu Ti Ti O O O O O O O O O O Lu Lu Ti Ti O O O O Lu Lu Ti Ti O O O O O O O O O O Lu Lu Ti Ti O O O O Lu Lu Ti Ti O O O O O O O O O O Lu Lu Ti Ti O O O O Lu Lu Ti Ti O O O O O O O O O O Lu Lu Ti Ti O O O O Lu Lu Ti Ti O O O O O O O O Lu Ti O O", "substrate_atoms": 112, "positions_from_the_learned_potential_A": [[-0.44, 4.73, 7.18], [-2.42, 4.68, 7.02], [-2.27, 1.22, 7.5], [-0.53, 1.12, 7.14], [-3.0, 6.41, 7.95], [-4.9, 6.36, 7.99], [-0.01, 2.88, 8.01], [-2.77, 2.9, 8.11], [-0.33, 6.38, 9.95], [-2.48, 6.29, 9.98], [-2.37, 2.87, 10.03], [-0.5, 2.75, 10.04], [-2.96, 1.3, 10.84], [-4.86, 1.21, 10.91], [-0.01, 4.52, 10.95], [-2.78, 4.48, 11.0], [-0.31, 1.23, 12.82], [-2.47, 1.18, 12.84], [-2.38, 4.5, 12.88], [-0.5, 4.39, 12.94], [-2.96, 2.95, 13.75], [-4.84, 2.85, 13.81], [-0.0, 6.16, 13.86], [-2.77, 6.12, 13.88], [-0.31, 2.85, 15.71], [-2.47, 2.81, 15.74], [-2.38, 6.12, 15.78], [-0.5, 6.02, 15.84], [-2.96, 4.58, 16.65], [-4.84, 4.47, 16.71], [-0.0, 1.0, 16.75], [-2.77, 0.96, 16.78], [-0.31, 4.48, 18.61], [-2.47, 4.44, 18.63], [-2.38, 0.96, 18.68], [-0.5, 0.86, 18.74], [-2.96, 6.2, 19.54], [-4.84, 6.1, 19.6], [-0.0, 2.63, 19.65], [-2.77, 2.59, 19.67], [-0.33, 6.11, 21.48], [-2.5, 6.07, 21.53], [-2.38, 2.6, 21.58], [-0.49, 2.53, 21.67], [-2.96, 1.06, 22.44], [-4.85, 0.93, 22.47], [-0.01, 4.33, 22.56], [-2.77, 4.23, 22.55], [-0.29, 0.87, 24.41], [-2.46, 0.91, 24.43], [-2.42, 4.28, 24.44], [-0.52, 4.25, 24.62], [-2.97, 2.72, 25.25], [-4.85, 2.39, 25.3], [-9.66, 5.92, 25.73], [-2.97, 5.89, 25.31], [-5.37, 4.73, 7.18], [-7.35, 4.68, 7.02], [-7.2, 1.22, 7.5], [-5.46, 1.12, 7.14], [-7.93, 6.41, 7.95], [-9.83, 6.36, 7.99], [-4.94, 2.88, 8.01], [-7.7, 2.9, 8.11], [-5.26, 6.38, 9.95], [-7.41, 6.29, 9.98], [-7.3, 2.87, 10.03], [-5.43, 2.75, 10.04], [-7.9, 1.3, 10.84], [-9.79, 1.21, 10.91], [-4.94, 4.52, 10.95], [-7.71, 4.48, 11.0], [-5.24, 1.23, 12.82], [-7.4, 1.18, 12.84], [-7.31, 4.5, 12.88], [-5.43, 4.39, 12.94], [-7.9, 2.95, 13.75], [-9.78, 2.85, 13.81], [-4.94, 6.16, 13.86], [-7.71, 6.12, 13.88], [-5.24, 2.85, 15.71], [-7.4, 2.81, 15.74], [-7.31, 6.12, 15.78], [-5.43, 6.02, 15.84], [-7.9, 4.58, 16.65], [-9.78, 4.47, 16.71], [-4.94, 1.0, 16.75], [-7.71, 0.96, 16.78], [-5.24, 4.48, 18.61], [-7.4, 4.44, 18.63], [-7.31, 0.96, 18.68], [-5.43, 0.86, 18.74], [-7.9, 6.2, 19.54], [-9.78, 6.1, 19.6], [-4.94, 2.63, 19.65], [-7.71, 2.59, 19.67], [-5.22, 6.08, 21.49], [-7.38, 6.06, 21.53], [-7.32, 2.59, 21.57], [-5.43, 2.5, 21.62], [-7.92, 1.04, 22.41], [-9.78, 0.92, 22.46], [-4.94, 4.25, 22.58], [-7.73, 4.21, 22.54], [-5.31, 0.86, 24.29], [-7.44, 0.94, 24.42], [-7.36, 4.16, 24.47], [-5.47, 4.02, 24.56], [-7.96, 2.66, 25.33], [-9.7, 2.58, 25.01], [-5.29, 5.83, 25.52], [-7.67, 5.83, 25.31], [-9.06, 4.48, 48.98], [-9.06, 1.34, 48.98], [-7.67, 6.3, 48.67], [-8.07, 2.91, 48.66], [-6.57, 1.54, 48.47], [-6.57, 4.27, 48.47], [-0.29, 1.21, 46.96], [-0.29, 4.61, 46.96], [-5.37, 1.28, 47.07], [-5.36, 4.53, 47.07], [-8.7, 6.3, 46.9], [-1.49, 2.91, 47.01], [-4.44, 2.91, 47.22], [-5.23, 6.3, 47.62], [-8.56, 2.91, 46.93], [-1.76, 6.3, 47.11], [-6.52, 1.34, 45.63], [-4.0, 0.97, 45.58], [-4.0, 4.84, 45.57], [-6.52, 4.48, 45.63], [-2.83, 2.91, 45.41], [-7.86, 6.3, 44.97], [-7.69, 2.91, 45.1], [-2.74, 6.3, 45.52], [-8.92, 4.29, 44.82], [-1.52, 4.92, 44.9], [-1.52, 0.89, 44.9], [-8.92, 1.53, 44.82], [-5.1, 4.66, 43.44], [-5.11, 1.16, 43.42], [-0.4, 4.61, 43.4], [-0.4, 1.22, 43.4], [-3.91, 2.91, 43.45], [-6.47, 6.3, 43.37], [-9.35, 6.3, 43.38], [-1.15, 2.91, 43.4], [-3.57, 6.3, 43.43], [-6.79, 2.91, 43.48], [-1.53, 4.88, 41.9], [-8.97, 4.32, 41.91], [-8.96, 1.48, 41.91], [-1.55, 0.94, 41.91], [-7.72, 6.3, 41.61], [-2.79, 2.91, 41.61], [-2.79, 6.3, 41.61], [-7.72, 2.91, 41.61], [-4.04, 0.93, 41.32], [-6.47, 1.49, 41.32], [-6.48, 4.33, 41.32], [-4.03, 4.88, 41.32], [-0.32, 1.21, 39.82], [-0.32, 4.6, 39.82], [-5.26, 1.21, 39.82], [-5.26, 4.6, 39.82], [-8.91, 6.3, 39.82], [-1.59, 2.91, 39.82], [-4.42, 2.91, 39.82], [-6.09, 6.31, 39.82], [-8.53, 2.93, 39.82], [-1.98, 6.29, 39.82], [-6.47, 1.49, 38.32], [-4.04, 0.93, 38.33], [-4.03, 4.88, 38.32], [-6.48, 4.33, 38.33], [-2.79, 2.91, 38.03], [-7.72, 6.3, 38.03], [-7.72, 2.91, 38.03], [-2.79, 6.3, 38.03], [-8.98, 4.32, 37.74], [-1.53, 4.89, 37.74], [-1.55, 0.94, 37.74], [-8.96, 1.48, 37.74], [-5.25, 4.61, 36.24], [-5.25, 1.21, 36.24], [-0.32, 4.61, 36.24], [-0.32, 1.21, 36.24], [-3.98, 2.91, 36.24], [-6.53, 6.3, 36.24], [-9.35, 6.3, 36.24], [-1.16, 2.91, 36.24], [-3.59, 6.32, 36.24], [-6.91, 2.9, 36.24], [-1.53, 4.88, 34.74], [-8.97, 4.32, 34.75], [-8.96, 1.48, 34.74], [-1.55, 0.94, 34.75], [-7.72, 6.3, 34.45], [-2.79, 2.91, 34.45], [-2.79, 6.3, 34.45], [-7.72, 2.91, 34.45], [-4.04, 0.93, 34.16], [-6.47, 1.49, 34.16], [-6.48, 4.33, 34.16], [-4.03, 4.88, 34.16], [-0.27, 1.22, 32.78], [-0.25, 4.57, 32.72], [-5.29, 1.23, 32.69], [-5.29, 4.61, 32.69], [-8.88, 6.3, 32.66], [-1.57, 2.9, 32.68], [-4.41, 2.92, 32.69], [-6.09, 6.31, 32.66], [-8.59, 2.88, 32.59], [-1.87, 6.3, 32.55], [-6.47, 1.56, 31.21], [-3.97, 0.89, 31.3], [-4.01, 4.93, 31.22], [-6.5, 4.27, 31.25], [-2.94, 2.9, 31.04], [-7.58, 6.31, 30.88], [-7.68, 2.88, 30.59], [-2.82, 6.33, 30.79], [-8.92, 4.44, 30.41], [-1.6, 4.7, 30.33], [-1.57, 1.08, 30.32], [-8.86, 1.29, 30.28], [-5.24, 4.65, 29.21], [-5.32, 1.28, 28.97], [-0.33, 4.55, 29.04], [-0.35, 1.05, 28.96], [-3.86, 2.92, 29.18], [-6.49, 6.33, 29.13], [-9.55, 6.16, 28.32], [-0.3, 2.79, 28.36], [-3.6, 6.43, 29.07], [-6.77, 2.98, 29.02], [-1.7, 4.69, 27.53], [-1.72, 0.76, 27.44], [-2.7, 2.68, 27.37], [-2.89, 6.0, 27.21], [-4.72, 1.58, 26.96], [-4.55, 4.99, 27.22]], "relaxed_positions_A": [[-0.44, 4.73, 7.18], [-2.42, 4.68, 7.02], [-2.27, 1.22, 7.5], [-0.53, 1.12, 7.14], [-3.0, 6.41, 7.95], [-4.9, 6.36, 7.99], [-0.01, 2.88, 8.01], [-2.77, 2.9, 8.11], [-0.33, 6.38, 9.95], [-2.48, 6.29, 9.98], [-2.37, 2.87, 10.03], [-0.5, 2.75, 10.04], [-2.96, 1.3, 10.84], [-4.86, 1.21, 10.91], [-0.01, 4.52, 10.95], [-2.78, 4.48, 11.0], [-0.31, 1.23, 12.82], [-2.47, 1.18, 12.84], [-2.38, 4.5, 12.88], [-0.5, 4.39, 12.94], [-2.96, 2.95, 13.75], [-4.84, 2.85, 13.81], [-0.0, 6.16, 13.86], [-2.77, 6.12, 13.88], [-0.31, 2.85, 15.71], [-2.47, 2.81, 15.74], [-2.38, 6.12, 15.78], [-0.5, 6.02, 15.84], [-2.96, 4.58, 16.65], [-4.84, 4.47, 16.71], [-0.0, 1.0, 16.75], [-2.77, 0.96, 16.78], [-0.31, 4.48, 18.61], [-2.47, 4.44, 18.63], [-2.38, 0.96, 18.68], [-0.5, 0.86, 18.74], [-2.96, 6.2, 19.54], [-4.84, 6.1, 19.6], [-0.0, 2.63, 19.65], [-2.77, 2.59, 19.67], [-0.33, 6.1, 21.49], [-2.5, 6.07, 21.52], [-2.38, 2.6, 21.58], [-0.49, 2.52, 21.67], [-2.95, 1.05, 22.44], [-4.84, 0.91, 22.47], [-0.0, 4.32, 22.55], [-2.78, 4.23, 22.55], [-0.3, 0.85, 24.41], [-2.47, 0.91, 24.43], [-2.4, 4.27, 24.44], [-0.5, 4.24, 24.62], [-2.96, 2.72, 25.26], [-4.83, 2.38, 25.3], [-9.65, 5.91, 25.68], [-2.93, 5.88, 25.36], [-5.37, 4.73, 7.18], [-7.35, 4.68, 7.02], [-7.2, 1.22, 7.5], [-5.46, 1.12, 7.14], [-7.93, 6.41, 7.95], [-9.83, 6.36, 7.99], [-4.94, 2.88, 8.01], [-7.7, 2.9, 8.11], [-5.26, 6.38, 9.95], [-7.41, 6.29, 9.98], [-7.3, 2.87, 10.03], [-5.43, 2.75, 10.04], [-7.9, 1.3, 10.84], [-9.79, 1.21, 10.91], [-4.94, 4.52, 10.95], [-7.71, 4.48, 11.0], [-5.24, 1.23, 12.82], [-7.4, 1.18, 12.84], [-7.31, 4.5, 12.88], [-5.43, 4.39, 12.94], [-7.9, 2.95, 13.75], [-9.78, 2.85, 13.81], [-4.94, 6.16, 13.86], [-7.71, 6.12, 13.88], [-5.24, 2.85, 15.71], [-7.4, 2.81, 15.74], [-7.31, 6.12, 15.78], [-5.43, 6.02, 15.84], [-7.9, 4.58, 16.65], [-9.78, 4.47, 16.71], [-4.94, 1.0, 16.75], [-7.71, 0.96, 16.78], [-5.24, 4.48, 18.61], [-7.4, 4.44, 18.63], [-7.31, 0.96, 18.68], [-5.43, 0.86, 18.74], [-7.9, 6.2, 19.54], [-9.78, 6.1, 19.6], [-4.94, 2.63, 19.65], [-7.71, 2.59, 19.67], [-5.23, 6.08, 21.49], [-7.38, 6.05, 21.53], [-7.31, 2.58, 21.56], [-5.42, 2.49, 21.63], [-7.91, 1.04, 22.41], [-9.77, 0.92, 22.46], [-4.95, 4.24, 22.58], [-7.72, 4.19, 22.54], [-5.28, 0.84, 24.31], [-7.42, 0.93, 24.41], [-7.35, 4.13, 24.47], [-5.46, 4.01, 24.58], [-7.96, 2.64, 25.34], [-9.69, 2.57, 25.02], [-5.31, 5.8, 25.54], [-7.66, 5.82, 25.29], [-9.07, 4.5, 48.95], [-9.07, 1.35, 48.95], [-7.68, 6.31, 48.64], [-8.08, 2.93, 48.63], [-6.58, 1.56, 48.44], [-6.58, 4.29, 48.44], [-0.3, 1.23, 46.93], [-0.3, 4.63, 46.93], [-5.37, 1.3, 47.04], [-5.37, 4.55, 47.04], [-8.71, 6.32, 46.87], [-1.49, 2.93, 46.98], [-4.45, 2.93, 47.19], [-5.24, 6.32, 47.59], [-8.56, 2.93, 46.9], [-1.77, 6.32, 47.08], [-6.53, 1.36, 45.61], [-4.0, 0.99, 45.55], [-4.0, 4.86, 45.55], [-6.52, 4.5, 45.6], [-2.84, 2.92, 45.39], [-7.87, 6.32, 44.95], [-7.7, 2.93, 45.07], [-2.74, 6.32, 45.5], [-8.93, 4.3, 44.79], [-1.52, 4.94, 44.88], [-1.52, 0.91, 44.87], [-8.93, 1.55, 44.79], [-5.11, 4.68, 43.42], [-5.11, 1.18, 43.39], [-0.4, 4.63, 43.37], [-0.4, 1.23, 43.37], [-3.91, 2.93, 43.43], [-6.48, 6.32, 43.34], [-9.36, 6.32, 43.35], [-1.15, 2.93, 43.37], [-3.57, 6.32, 43.4], [-6.8, 2.93, 43.45], [-1.54, 4.9, 41.88], [-8.98, 4.34, 41.88], [-8.97, 1.5, 41.88], [-1.55, 0.96, 41.88], [-7.73, 6.32, 41.59], [-2.8, 2.92, 41.59], [-2.79, 6.32, 41.59], [-7.73, 2.93, 41.59], [-4.05, 0.95, 41.29], [-6.47, 1.51, 41.3], [-6.49, 4.35, 41.29], [-4.04, 4.89, 41.3], [-0.33, 1.23, 39.8], [-0.33, 4.62, 39.8], [-5.26, 1.23, 39.8], [-5.26, 4.62, 39.8], [-8.92, 6.32, 39.8], [-1.6, 2.92, 39.8], [-4.42, 2.92, 39.8], [-6.1, 6.32, 39.8], [-8.53, 2.95, 39.8], [-1.99, 6.31, 39.8], [-6.47, 1.51, 38.3], [-4.05, 0.95, 38.3], [-4.04, 4.89, 38.3], [-6.49, 4.35, 38.3], [-2.79, 2.93, 38.01], [-7.73, 6.32, 38.01], [-7.73, 2.93, 38.0], [-2.79, 6.32, 38.01], [-8.98, 4.34, 37.71], [-1.54, 4.9, 37.72], [-1.55, 0.96, 37.71], [-8.97, 1.5, 37.72], [-5.26, 4.62, 36.21], [-5.26, 1.23, 36.22], [-0.33, 4.62, 36.22], [-0.33, 1.23, 36.21], [-3.99, 2.93, 36.22], [-6.54, 6.32, 36.22], [-9.36, 6.32, 36.22], [-1.17, 2.93, 36.22], [-3.6, 6.34, 36.22], [-6.92, 2.91, 36.22], [-1.54, 4.9, 34.72], [-8.98, 4.34, 34.72], [-8.97, 1.5, 34.72], [-1.55, 0.96, 34.72], [-7.73, 6.32, 34.42], [-2.8, 2.92, 34.42], [-2.79, 6.32, 34.42], [-7.73, 2.93, 34.43], [-4.05, 0.95, 34.13], [-6.47, 1.51, 34.14], [-6.49, 4.35, 34.13], [-4.04, 4.89, 34.14], [-0.27, 1.24, 32.72], [-0.25, 4.59, 32.65], [-5.3, 1.25, 32.65], [-5.31, 4.63, 32.65], [-8.89, 6.31, 32.67], [-1.57, 2.92, 32.69], [-4.41, 2.94, 32.69], [-6.12, 6.33, 32.65], [-8.59, 2.9, 32.59], [-1.86, 6.32, 32.55], [-6.47, 1.58, 31.19], [-3.96, 0.91, 31.32], [-4.02, 4.94, 31.2], [-6.5, 4.28, 31.24], [-2.95, 2.91, 31.05], [-7.58, 6.33, 30.9], [-7.71, 2.89, 30.58], [-2.82, 6.35, 30.79], [-8.92, 4.49, 30.47], [-1.59, 4.7, 30.39], [-1.57, 1.13, 30.37], [-8.89, 1.29, 30.38], [-5.24, 4.67, 29.23], [-5.33, 1.3, 28.97], [-0.34, 4.58, 29.06], [-0.37, 1.09, 28.98], [-3.89, 2.92, 29.22], [-6.46, 6.34, 29.18], [-9.55, 6.19, 28.38], [-0.2, 2.83, 28.41], [-3.63, 6.45, 29.09], [-6.78, 2.99, 29.03], [-1.72, 4.68, 27.6], [-1.75, 0.83, 27.53], [-2.76, 2.72, 27.39], [-2.89, 6.02, 27.22], [-4.71, 1.6, 26.98], [-4.52, 4.97, 27.25]], "largest_force_eV_per_A": 0.032}, "notes_on_the_results": {"warnings": ["Lu₂Ti₂O₇'s bare levels, and so the dipole, are those of its partly filled plane, and may be far from a real surface's. So may the line-up, where the crystals hardly bond.", "The crystals have begun to react or mix, and the values include that. These atoms have lost at least half of their shortest bonds to their own crystal, and are bonded to the other: 1 O of Lu₂Ti₂O₇ (from Ti to Al).", "Alone, the slab of Lu₂Ti₂O₇ has rearranged, moving an atom of O by 1.2 Å, much as in the joined cell. Its bare levels are that slab's, and the work is measured against it."]}, "run_times": ["structure search with the learned potential PET-MAD and D3 (244 atoms): 993 s on 16 vCPUs (AMD EPYC).", "r²SCAN+rVV10 potentials and edges of a bulk crystal in our DFT code (8 atoms): 4 s on 16 vCPUs (AMD EPYC).", "HSE06 band edges of a bulk crystal in our DFT code (8 atoms): 5 s on 16 vCPUs (AMD EPYC).", "r²SCAN+rVV10 potentials and edges of a bulk crystal in our DFT code (22 atoms): 30 s on 16 vCPUs (AMD EPYC).", "HSE06 band edges of a bulk crystal in our DFT code (22 atoms): 35 s on 60 vCPUs (AMD EPYC).", "r²SCAN+rVV10 relaxation of a slab in our DFT code, 4 runs (132 to 244 atoms): 1,334 to 23,231 s each on 16 vCPUs (Intel Xeon).", "r²SCAN+rVV10 single point of a slab in our DFT code, 2 runs (132 to 244 atoms): 359 to 4,431 s each on 16 vCPUs (Intel Xeon).", "r²SCAN+rVV10 relaxation of a slab in our DFT code (112 atoms): 126 s on 16 vCPUs (Intel Xeon).", "r²SCAN+rVV10 single point of a slab in our DFT code (112 atoms): 39 s on 16 vCPUs (AMD EPYC)."]}